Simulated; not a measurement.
{"formula": "TeSO4", "space_group": "Ima2", "property": "orbital make-up of the electronic states", "method": {"name": "r²SCAN, with Löwdin's projections of the states", "program": "our DFT code", "known_error": "In our tests on 61 crystals, our DFT code and VASP agreed within 0.05 eV on a centre and 1 point on a share nine times in ten, but another choice of orbitals often changes a share by 10 to 60% of itself, and typically moves a centre by 0.1 eV, or by 0.3 for an early metal's d and 0.7 for a metal's p."}, "notes": ["Our DFT code projects the states on free atoms' orbitals, made orthogonal by Löwdin's method, and our own script averages over energy, so counts and shares are approximate.", "A shell's centre is the mean energy of the middle 80% of its filled states, over all its element's atoms, and its marks are the means around their 10% and 90% points. Its count includes its share of the bonds, so a formally empty shell has one too.", "What a shell has below the lowest energy that is counted, as in the 2s bands of N, O and F, is left out, so its count can be short.", "Energies are from the valence-band top, and states are counted down to −12 eV, or −17 for Te 5s. A shell may have gaps between its marks, so its centre is a mean and needn't be a level. Weight in a distant band can pull a mark far out, and the centre too.", "The shares of the highest filled and the lowest empty state are means over any states that are degenerate with them. Those within 0.3 eV can differ, since a flatter band nearby can outweigh that state.", "The rest of the states lies in shells that aren't named, such as most elements' outer s, or in no orbital, as between the atoms.", "These states are calculated without spin–orbit coupling, which would split Te 5p.", "The remaining notes are on the crystal's structure and ground state.", "The gap in r²SCAN is typically 20 to 30% too narrow, by our tests.", "With spin–orbit coupling a gap in r²SCAN is usually too narrow, so it needn't be nearer the real one than the gap without."], "values": {"filled_shells": {"Te 5s": {"electrons_per_atom": 1.5, "centre_eV": -8.95, "lower_mark_eV": -13.0, "upper_mark_eV": -1.4}, "Te 5p": {"electrons_per_atom": 1.8, "centre_eV": -5.37, "lower_mark_eV": -9.2, "upper_mark_eV": -1.5}, "S 3p": {"electrons_per_atom": 2.1, "centre_eV": -5.35, "lower_mark_eV": -8.2, "upper_mark_eV": -0.7}, "O 2p": {"electrons_per_atom": 4.8, "centre_eV": -3.67, "lower_mark_eV": -7.9, "upper_mark_eV": -1.3}}, "shares_within_0.3_eV_of_the_valence_band_top_percent": {"O 2p": 58, "S 3p": 16, "Te 5s": 8, "Te 5p": 5, "the rest": 13}, "shares_within_0.3_eV_of_the_conduction_band_bottom_percent": {"Te 5p": 56, "S 3p": 12, "O 2p": 11, "Te 5s": 1, "the rest": 21}, "shares_of_the_highest_filled_state_percent": {"O 2p": 57, "S 3p": 19, "Te 5s": 8, "Te 5p": 2, "the rest": 14}, "shares_of_the_lowest_empty_state_percent": {"Te 5p": 55, "S 3p": 15, "O 2p": 7, "Te 5s": 1, "the rest": 23}}, "structure": {"cell": {"a": 6.582, "b": 12.259, "c": 4.478}, "sites": [["Te", "4b", 0.25, 0.1373, 0], ["S", "4b", 0.25, 0.6253, 0.2722], ["O", "4b", 0.25, 0.2012, 0.6138], ["O", "4b", 0.25, 0.5056, 0.1798], ["O", "8c", 0.072, 0.636, 0.5011]], "relaxed_in": "r²SCAN", "starting_structure": "a guess, made by putting other elements into another crystal's structure, and relaxing or resizing it with learned potentials"}, "ground_state": {"method": "r²SCAN", "program": "our DFT code", "energy_above_hull_meV_per_atom": 92, "magnetic_order": "none"}, "run_times": {"this_property": ["Our DFT code, r²SCAN single point with density of states (12 atoms, 6×6×6 k-mesh, 13×13×13 k-mesh for the density of states): 33 s on 16 vCPUs (AMD EPYC)."]}}